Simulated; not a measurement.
{"formula": "YMnSe3", "space_group": "Pnma", "property": "orbital make-up of the electronic states", "method": {"name": "r²SCAN, with Löwdin's projections of the states", "program": "our DFT code", "known_error": "In our tests on 61 crystals, our DFT code and VASP agreed within 0.05 eV on a centre and 1 point on a share nine times in ten, but another choice of orbitals often changes a share by 10 to 60% of itself, and typically moves a centre by 0.1 eV, or by 0.3 for an early metal's d and 0.7 for a metal's p."}, "notes": ["Our DFT code projects the states on free atoms' orbitals, made orthogonal by Löwdin's method, and our own script averages over energy, so counts and shares are approximate.", "A shell's centre is the mean energy of the middle 80% of its filled states, over all its element's atoms, and its marks are the means around their 10% and 90% points. Its count includes its share of the bonds, so a formally empty shell has one too.", "Energies are from the Fermi level, and states are counted down to −12 eV, or −17 for Y 4d and Se 4p. A shell may have gaps between its marks, so its centre is a mean and needn't be a level. Weight in a distant band can pull a mark far out, and the centre too.", "Densities of states are of both spins, and are converged to about 5%, except beside narrow peaks and in dips. Those at the Fermi level are averaged over about 0.1 eV, so beside a steep edge they take in its tail.", "The rest of the states lies in shells that aren't named, such as most elements' outer s, or in no orbital, as between the atoms. Most metals' empty p shells aren't projected on, so their neighbours' counts and shares take in part of that weight.", "The d shell of Y is wide enough to take in part of the neighbours' states, so its weight in the filled states and at the Fermi level can be too high.", "These states are calculated without spin–orbit coupling, which would split Se 4p.", "The remaining notes are on the crystal's structure and ground state.", "Without a U, r²SCAN can turn an insulating sulfide or selenide with moments into a metal, as r²SCAN did GaV₄S₈ in our tests, though most such metals had no gap in HSE06 either.", "r²SCAN can give a metal moments that are too large, or that the real one lacks, and can choose the wrong order."], "values": {"filled_shells": {"Y 4d": {"electrons_per_atom": 1.8, "centre_eV": null, "lower_mark_eV": null, "upper_mark_eV": -1.4}, "Mn 3d": {"electrons_per_atom": 5.3, "centre_eV": -3.54, "lower_mark_eV": -4.9, "upper_mark_eV": -1.7}, "Se 4p": {"electrons_per_atom": 4.7, "centre_eV": -3.33, "lower_mark_eV": -5.4, "upper_mark_eV": -1.2}}, "states_at_the_fermi_level_per_eV_per_atom": 0.26, "mean_states_per_eV_per_atom_in_ranges_from_the_fermi_level": {"−1.5 to 0 eV": 0.34, "−0.3 to 0 eV": 0.23, "0 to 0.3 eV": 0.33, "0 to 1.5 eV": 0.26}, "shares_at_the_fermi_level_percent": {"Se 4p": 64, "Mn 3d": 21, "Y 4d": 10, "the rest": 5}, "states_at_the_fermi_level_per_eV_per_atom_of_its_element": {"Y 4d": 0.12, "Mn 3d": 0.27, "Se 4p": 0.27}}, "structure": {"cell": {"a": 8.08, "b": 3.953, "c": 13.476}, "sites": [["Y", "4c", 0.0971, 0.25, 0.1709], ["Mn", "4c", 0.3415, 0.25, 0.949], ["Se", "4c", 0.1904, 0.25, 0.7857], ["Se", "4c", 0.3499, 0.25, 0.5092], ["Se", "4c", 0.4823, 0.25, 0.117]], "relaxed_in": "r²SCAN", "starting_structure": "a guess, made by putting other elements into a known structure and scaling its cell"}, "ground_state": {"method": "r²SCAN", "program": "our DFT code", "energy_above_hull_meV_per_atom": 91, "magnetic_order": "ferromagnetic"}, "notes_on_the_results": {"notes": ["Part of Y 4d lies far down, among the s bands, which pull its lower mark down to −12.2 eV, and can pull its centre too, which comes out at −4.11 eV, so neither is given as a value.", "Within 1.5 eV of the Fermi level the density of states, per eV and atom and averaged over about 0.1 eV, is highest (0.59) at −1.45 eV. Within 1.5 eV of the Fermi level it is lowest (0.070) at +0.90 eV."]}, "run_times": {"this_property": ["Our DFT code, r²SCAN single point with density of states (20 atoms, 135 k-points, 680-point k-mesh for the density of states, spin-polarised): 3.2 min on 16 vCPUs (AMD EPYC)."]}}